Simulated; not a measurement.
{"property": "how strain changes a point defect's energies", "host": "monoclinic ZrO2", "formula": "ZrO2", "defect": "Ge on a site of Zr paired with Y on a site of Zr", "symbol": "Ge_Zr–Y_Zr", "method": "Plane-wave PAW DFT, in a supercell of 144 sites with one k-point away from Γ, Gaussian smearing of 0.01 eV and no symmetry, at 0 K and without vibrations, dispersion or spin–orbit coupling. Each charge starts from its own lowest site, structure and spin, which a search of many sites, rebonded shapes and random moves had found in r²SCAN and HSE06, without strain and with an older build. HSE06 relaxed the atoms to 0.005 eV/Å without strain, and to 0.01 at each strain of the series. DD-r²SCAN and r²SCAN each moved the atoms again, without strain. Each method has its own lattice and elastic constants, and its cutoff's middle is 510 eV in HSE06, 570 eV in DD-r²SCAN and 570 eV in r²SCAN. DD-r²SCAN is a dielectric-dependent global hybrid on r²SCAN, whose 20.6% of exact exchange is the inverse of r²SCAN's optical permittivity. Each relaxed cell was searched for lower electronic states. A strained one starts from the unstrained structure and magnetic order, so another form may come lower under strain. Dipoles come from the stress less the perfect supercell's, averaged over the defect's own symmetry. Charged formation energies have Kumagai and Oba's correction, with r²SCAN's static permittivity and its slope in the strain. Their dipoles take the band edge's own slope, in place of the program's estimated offset.", "known_error": "Against measurements, and as a share of their mean size, HSE06 missed the volumes of 12 dopants in Si, Ge, GaAs and diamond by 20% on average, the pressure shifts of 16 levels in Si, Ge, GaAs and InP by 19%, and the traceless dipoles of 6 defects in Si and diamond by 26%, with every clear sign right. Most of those levels' shifts are largely the band's own. No other host was checked, and so no oxide or nitride.", "definitions": "Strain and stress are positive in tension. The conventional cell's a lies along x and its b in the plane of x and y, and tensors are listed as xx, yy, zz, yz, xz and xy. The elastic dipole is minus the formation energy's slope in the strain, with the atoms' chemical potentials fixed. The relaxation volume is that energy's slope in the pressure, where 1 Å³ is 6.24 meV/GPa. It's the crystal's change of volume at a fixed number of sites. An atom's listed neighbours are only its nearest, and may leave out bonds that are over about a tenth longer. A charged defect's values depend on where its electrons go, and have the Fermi level tied to the valence band's top unless they name the conduction band. Where a strain splits either edge, dipoles and slopes take its mean, while the series takes the highest valence state and the lowest conduction one. Under biaxial strain the crystal is a film on the named plane with a free face, and under uniaxial stress a bar along the named direction with free sides, both by linear elasticity. The values hold only for the printed form and its copies under the host's symmetry. Any form on an unlike site or along an unlike bond wasn't strained, though it can lie close in energy and have slopes of the other sign.", "notes": ["At the charge -3: In the search this pair lay above its separated parts at every Fermi level, so it isn't bound, and would last only while they can't move.", "By the search it can also take the charge 0 and +1, at which it wasn't strained."], "host_crystal": {"space_group": "P2_1/c", "a_b_c_Å": {"HSE06": [5.15, 5.197, 5.323], "DD-r²SCAN": [5.135, 5.199, 5.305], "r²SCAN": [5.153, 5.225, 5.33]}, "β_in_HSE06_degrees": 99.6, "volume_per_atom_Å3": {"HSE06": 11.71, "DD-r²SCAN": 11.65, "r²SCAN": 11.8}, "bulk_modulus_GPa": {"HSE06": 203, "DD-r²SCAN": 185, "r²SCAN": 176}, "elastic_constants_in_HSE06_GPa": {"C11": 344, "C12": 177, "C13": 107, "C15": 45, "C22": 393, "C23": 170, "C25": -6, "C33": 293, "C35": 1, "C44": 87, "C46": -10, "C55": 92, "C66": 130}, "band_gap_eV": {"HSE06": 5.3, "DD-r²SCAN": 6.02, "r²SCAN": 4.15}, "gap_under_pressure_meV_per_GPa": {"HSE06": -3.6, "DD-r²SCAN": 1.9, "r²SCAN": 0.8}, "dipole_to_add_per_unit_charge_for_the_conduction_band_in_HSE06_eV": [0.1, 3.7, -3.5, 0.0, -2.1, 0.0]}, "states": [{"charge": -1, "net_spin_μB": 0, "structure_in_HSE06": {"point_group_within_0.1_Å": "1", "in_words": "One Ge has 6 O at 1.83 to 2.12 Å, and lies 0.22 Å from a site of Zr, which in the perfect crystal has 7 neighbours at a mean 2.15 Å. One Y has 7 O at 2.17 to 2.40 Å, and lies 0.15 Å from a site of Zr, which in the perfect crystal has 7 neighbours at a mean 2.15 Å. The host's other largest moves are O by 0.45 Å, O by 0.37 Å and O by 0.34 Å.", "nearest_atoms_Å": ["Ge 1.36 1.29 -0.28", "Y -1.35 -1.29 0.29", "O 0.55 -0.07 0.64", "O -0.19 2.32 -0.45", "O 2.12 2.37 1.13", "O 0.69 0.57 -1.95", "O 2.90 0.21 -0.93", "O 2.49 2.73 -1.35", "O -0.20 -2.96 -0.48", "O -2.18 0.17 -1.17", "O -0.60 -2.08 2.23", "O -2.62 0.22 1.55", "O -3.05 -2.52 1.34", "O -2.60 -2.47 -1.38", "O 2.84 -0.10 1.81"]}, "Bader_charges_and_volumes_in_HSE06": "Ge +2.55 e and 6.5 Å³; Y +2.27 e and 11.8 Å³; the perfect host's O -1.36 e and 12.7 Å³; the perfect host's Zr +2.73 e and 9.8 Å³", "elastic_dipole_eV": {"HSE06": [4.9, -3.5, 3.9, -1.4, 3.0, -6.9], "DD-r²SCAN": [5.5, -5.0, 5.5, -1.4, 2.9, -7.3], "r²SCAN": [5.7, -4.3, 5.3, -1.3, 2.9, -6.9]}, "relaxation_volume_Å3": {"HSE06": 2.2, "DD-r²SCAN": 4.0, "r²SCAN": 4.1}, "relaxation_volume_with_the_Fermi_level_at_the_conduction_band_Å3": {"HSE06": 2.8, "DD-r²SCAN": 3.6, "r²SCAN": 3.9}, "slopes_of_the_formation_energy": {"meV_per_%_of_biaxial_strain": {"(0 0 1)": {"HSE06": 35, "DD-r²SCAN": 61, "r²SCAN": 50}}, "meV_per_%_of_strain_under_uniaxial_stress": {"[1 0 0]": {"HSE06": -43, "DD-r²SCAN": -59, "r²SCAN": -56}}}}, {"charge": -3, "net_spin_μB": 0, "structure_in_HSE06": {"point_group_within_0.1_Å": "1", "in_words": "One Y has 7 O at 2.15 to 2.39 Å, and lies on a site of Zr, which in the perfect crystal has 7 neighbours at a mean 2.15 Å. One Ge has 3 O at 1.87 to 2.04 Å, and lies 0.32 Å from a site of Zr, which in the perfect crystal has 7 neighbours at a mean 2.15 Å. The host's other largest moves are O by 0.32 Å.", "nearest_atoms_Å": ["Y -1.31 1.35 0.26", "Ge 1.30 -1.35 -0.26", "O -0.28 -0.39 -0.49", "O 0.39 -2.87 0.57", "O 0.83 -2.03 -2.12", "O 0.54 2.42 0.60", "O -2.04 2.87 -1.22", "O -0.52 0.63 2.27", "O -2.95 0.14 1.30", "O -2.48 2.93 1.50", "O -2.54 0.23 -1.47", "O 3.39 -2.56 -1.32"]}, "Bader_charges_and_volumes_in_HSE06": "Y +2.25 e and 11.5 Å³; Ge +1.45 e and 13.0 Å³", "elastic_dipole_eV": {"HSE06": [29.4, 18.6, 12.1, 0.2, 1.4, -0.1], "DD-r²SCAN": [32.0, 18.8, 16.4, 0.2, 1.3, 0.0], "r²SCAN": [29.7, 17.3, 14.8, 0.1, 1.4, -0.1]}, "relaxation_volume_Å3": {"HSE06": 15.5, "DD-r²SCAN": 19.7, "r²SCAN": 19.1}, "relaxation_volume_with_the_Fermi_level_at_the_conduction_band_Å3": {"HSE06": 17.2, "DD-r²SCAN": 18.8, "r²SCAN": 18.7}, "slopes_of_the_formation_energy": {"meV_per_%_of_biaxial_strain": {"(0 0 1)": {"HSE06": -360, "DD-r²SCAN": -337, "r²SCAN": -316}}, "meV_per_%_of_strain_under_uniaxial_stress": {"[1 0 0]": {"HSE06": -197, "DD-r²SCAN": -226, "r²SCAN": -209}}}}], "levels": [{"transition": "(-1/-3)", "notes": ["These charges' lowest forms are different centres, on unlike sites, along unlike axes or with their parts exchanged. So this level and its shifts hold only if the defect can move from one to the other."], "above_the_valence_band_eV": {"HSE06": 4.07, "DD-r²SCAN": 4.57, "r²SCAN": 3.29}, "growth_of_its_distance_from_the_valence_band_meV_per_GPa": {"HSE06": 42, "DD-r²SCAN": 49, "r²SCAN": 47}, "growth_of_its_distance_from_the_conduction_band_meV_per_GPa": {"HSE06": -45, "DD-r²SCAN": -47, "r²SCAN": -46}}], "agreement_of_the_methods": "Each of the defect's volumes and slopes has 3 methods. Of the 10 that aren't close to zero, they agree on every sign, and their range is a median 18% of the largest size. They agree on the order of the charges' volumes.", "series_in_HSE06": {"hydrostatic_pressure": {"volume_change_%": [-1.5, 0.0, 1.5], "pressure_GPa": [2.91, 0.0, -3.05], "band_gap_eV": [5.294, 5.296, 5.311], "charge_-1": {"change_in_formation_energy_meV": [54, 0, -43], "mean_distance_from_Ge_to_its_5_nearest_O_Å": [1.914, 1.913, 1.907], "mean_distance_from_Y_to_its_7_nearest_O_Å": [2.275, 2.286, 2.295]}, "charge_-3": {"change_in_formation_energy_meV": [322, 0, -279], "mean_distance_from_Y_to_its_7_nearest_O_Å": [2.254, 2.264, 2.276], "mean_distance_from_Ge_to_its_3_nearest_O_Å": [1.961, 1.957, 1.956]}, "(-1/-3)_between_different_centres_above_the_valence_band_eV": [4.208, 4.074, 3.956]}, "biaxial_strain_on_(0 0 1)": {"strain_%": [-2.0, -1.0, 0.0, 1.0, 2.0], "stress_GPa": [-8.19, -4.09, 0.0, 3.97, 7.74], "volume_change_per_unit_strain": 1.05, "band_gap_eV": [5.553, 5.396, 5.296, 5.226, 5.17], "rise_of_the_valence_top_beyond_its_mean_slope_meV": [-42, -12, 0, -10, -36], "charge_-1": {"change_in_formation_energy_meV": [-90, -40, 0, 28, 28], "mean_distance_from_Ge_to_its_5_nearest_O_Å": [1.898, 1.907, 1.913, 1.913, 1.904], "mean_distance_from_Y_to_its_7_nearest_O_Å": [2.27, 2.278, 2.286, 2.293, 2.298]}, "charge_-3": {"change_in_formation_energy_meV": [740, 372, 0, -347, -670], "mean_distance_from_Y_to_its_7_nearest_O_Å": [2.249, 2.256, 2.264, 2.273, 2.282], "mean_distance_from_Ge_to_its_3_nearest_O_Å": [1.946, 1.952, 1.957, 1.959, 1.96]}, "(-1/-3)_between_different_centres_above_the_valence_band_eV": [4.489, 4.28, 4.074, 3.887, 3.725]}, "uniaxial_stress_along_[1 0 0]": {"strain_%": [-1.0, 0.0, 1.0], "stress_GPa": [-2.3, 0.0, 2.43], "volume_change_per_unit_strain": 0.47, "band_gap_eV": [5.296, 5.296, 5.285], "charge_-1": {"change_in_formation_energy_meV": [45, 0, -42], "mean_distance_from_Ge_to_its_5_nearest_O_Å": [1.912, 1.913, 1.914], "mean_distance_from_Y_to_its_7_nearest_O_Å": [2.283, 2.286, 2.289]}, "charge_-3": {"change_in_formation_energy_meV": [196, 0, -200], "mean_distance_from_Y_to_its_7_nearest_O_Å": [2.262, 2.264, 2.266], "mean_distance_from_Ge_to_its_3_nearest_O_Å": [1.962, 1.957, 1.953]}, "(-1/-3)_between_different_centres_above_the_valence_band_eV": [4.149, 4.074, 3.995]}}, "run_times": ["HSE06 relaxation and search for lower states of the perfect supercell, in the DFT code (144 atoms): 37 s on one H200.", "HSE06 relaxation and search for lower states, in the DFT code, 2 runs (144 atoms): 33 to 34 s each on one H100.", "HSE06 relaxations and searches for lower states under strain of the perfect supercell, in the DFT code, 2 runs (144 atoms): 54 to 107 s each on one H100.", "HSE06 relaxations and searches for lower states under strain of the perfect supercell, in the DFT code (144 atoms): 51 s on one H200.", "HSE06 relaxations and searches for lower states under strain, in the DFT code, 2 runs (144 atoms): 215 to 238 s each on one H100.", "DD-r²SCAN relaxation and search for lower states of the perfect supercell, in the DFT code (144 atoms): 49 s on one H200.", "DD-r²SCAN relaxation and search for lower states, in the DFT code, 2 runs (144 atoms): 46 to 69 s each on one H100.", "r²SCAN relaxation and search for lower states of the perfect supercell, in the DFT code (144 atoms): 147 s on 8 vCPUs (AMD EPYC).", "r²SCAN relaxation and search for lower states, in the DFT code, 2 runs (144 atoms): 276 to 343 s each on 8 vCPUs (AMD EPYC 9755)."]}